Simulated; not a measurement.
{"series": "Wet etching by OH⁻, with 4 further water molecules: SiF₃ bound to another Si through O", "what_changes": "the group that leaves", "about": "These values are gathered from the members' own records, and the series may have further members that aren't given here. A pair of members is compared in the methods that have both. The methods disagree on it if two put it in opposite orders, each by more than any stated margin, and it's otherwise too close to tell if one is within that margin. Signs are counted likewise. A percentage is null where the mean size is within the margin. Agreement between methods doesn't show that they're right.", "quantities": [{"quantity": "the free-energy barrier at 25 °C, in kJ/mol, as the largest rise from the separate reactants, their complex or an intermediate", "methods_and_checks": ["Each cluster is a free molecule, whose name gives the bond that breaks after a dash, or as atoms 1 and 2 of its SMILES, and one step's rate isn't a film's etch rate. The functionals' values are def2-TZVPD single points by PySCF 2.15.1, in SMD water unless another continuum is named, on B3LYP-D4's structures, which a learned potential proposed, and with B3LYP-D4's vibrations. Any CCSD(T) is Psi4 1.11's DLPNO, with MP2's correction to the basis limit and ωB97M-V's solvation. The separate reactants are the cluster alone, and the etchant with its waters, each at 1 mol/L but for water, which is pure. Every method's barrier is along the path whose top is the lowest found by ωB97M-V, though it may start from a minimum beside that path, and every method's highest free energy is on that same path, which needn't be the lowest by the other methods. These calculations missed their check against measurements. ωB97M-V's barriers are 13 kJ/mol (17%) off on average for molecules in water, and order 49 of 53 clearly different pairs rightly, but its differences are about as far off as the measured ones are large. Against films' etch rates it's 27 kJ/mol (30%) off for Si, Ge and their compounds, and 44 (54%) too low for metals' oxides. It orders only 24 of 35 clear pairs of films rightly, and wrongly makes nitride faster than silica in dilute HF, and Ge slower than Si in H₂O₂.", "Water's own path also runs in such a bath, so a barrier above water's doesn't mean that this etchant slows the step."], "members": [{"member": "SiF₃–OSiH₃", "note": "Associative.", "ωB97M-V": 65.8, "PBE0-D3(BJ)": 64.0, "r²SCAN-D4": 55.8, "LC-ωPBE-D3(BJ)": 62.3, "CCSD(T)": 77.1, "ωB97M-V in C-PCM": 66.4}, {"member": "SiF₃–OSi(OH)₃", "note": "Associative. Its record lists a doubt.", "ωB97M-V": 65.9, "PBE0-D3(BJ)": 65.6, "r²SCAN-D4": 57.0, "LC-ωPBE-D3(BJ)": 62.7, "ωB97M-V in C-PCM": 65.1}], "agreement": {"margin": 4.0, "all methods": {"on_each_member's_sign": {"agree": 2, "disagree": 0}, "on_each_pair's_order": {"agree": 0, "disagree": 0, "too_close_to_tell": 1}}, "PBE0-D3(BJ) against ωB97M-V": {"on_each_member's_sign": {"agree": 2, "disagree": 0}, "on_each_pair's_order": {"agree": 0, "disagree": 0, "too_close_to_tell": 1}, "mean_difference": -1.05, "mean_absolute_difference_as_percent_of_the_mean_size": 1.6, "mean_absolute_difference_in_changes_between_members_as_percent_of_their_mean_size": null}, "r²SCAN-D4 against ωB97M-V": {"on_each_member's_sign": {"agree": 2, "disagree": 0}, "on_each_pair's_order": {"agree": 0, "disagree": 0, "too_close_to_tell": 1}, "mean_difference": -9.45, "mean_absolute_difference_as_percent_of_the_mean_size": 14.4, "mean_absolute_difference_in_changes_between_members_as_percent_of_their_mean_size": null}, "LC-ωPBE-D3(BJ) against ωB97M-V": {"on_each_member's_sign": {"agree": 2, "disagree": 0}, "on_each_pair's_order": {"agree": 0, "disagree": 0, "too_close_to_tell": 1}, "mean_difference": -3.35, "mean_absolute_difference_as_percent_of_the_mean_size": 5.1, "mean_absolute_difference_in_changes_between_members_as_percent_of_their_mean_size": null}, "ωB97M-V in C-PCM against ωB97M-V": {"on_each_member's_sign": {"agree": 2, "disagree": 0}, "on_each_pair's_order": {"agree": 0, "disagree": 0, "too_close_to_tell": 1}, "mean_difference": -0.1, "mean_absolute_difference_as_percent_of_the_mean_size": 1.1, "mean_absolute_difference_in_changes_between_members_as_percent_of_their_mean_size": null}}}, {"quantity": "the path's highest free energy above the separate reactants at 25 °C, in kJ/mol", "methods_and_checks": ["Each cluster is a free molecule, whose name gives the bond that breaks after a dash, or as atoms 1 and 2 of its SMILES, and one step's rate isn't a film's etch rate. The functionals' values are def2-TZVPD single points by PySCF 2.15.1, in SMD water unless another continuum is named, on B3LYP-D4's structures, which a learned potential proposed, and with B3LYP-D4's vibrations. Any CCSD(T) is Psi4 1.11's DLPNO, with MP2's correction to the basis limit and ωB97M-V's solvation. The separate reactants are the cluster alone, and the etchant with its waters, each at 1 mol/L but for water, which is pure. Every method's barrier is along the path whose top is the lowest found by ωB97M-V, though it may start from a minimum beside that path, and every method's highest free energy is on that same path, which needn't be the lowest by the other methods. These calculations missed their check against measurements. ωB97M-V's barriers are 13 kJ/mol (17%) off on average for molecules in water, and order 49 of 53 clearly different pairs rightly, but its differences are about as far off as the measured ones are large. Against films' etch rates it's 27 kJ/mol (30%) off for Si, Ge and their compounds, and 44 (54%) too low for metals' oxides. It orders only 24 of 35 clear pairs of films rightly, and wrongly makes nitride faster than silica in dilute HF, and Ge slower than Si in H₂O₂.", "Water's own path also runs in such a bath, so a barrier above water's doesn't mean that this etchant slows the step."], "members": [{"member": "SiF₃–OSiH₃", "ωB97M-V": 36.6, "PBE0-D3(BJ)": 40.6, "r²SCAN-D4": 33.6, "LC-ωPBE-D3(BJ)": 41.7, "CCSD(T)": 44.3, "ωB97M-V in C-PCM": 37.0}, {"member": "SiF₃–OSi(OH)₃", "ωB97M-V": -17.0, "PBE0-D3(BJ)": -14.6, "r²SCAN-D4": -18.6, "LC-ωPBE-D3(BJ)": -9.7, "ωB97M-V in C-PCM": -24.5}], "agreement": {"margin": 4.0, "all methods": {"on_each_member's_sign": {"agree": 2, "disagree": 0}, "on_each_pair's_order": {"agree": 1, "disagree": 0}}, "PBE0-D3(BJ) against ωB97M-V": {"on_each_member's_sign": {"agree": 2, "disagree": 0}, "on_each_pair's_order": {"agree": 1, "disagree": 0}, "mean_difference": 3.2, "mean_absolute_difference_as_percent_of_the_mean_size": 11.9, "mean_absolute_difference_in_changes_between_members_as_percent_of_their_mean_size": 3.0}, "r²SCAN-D4 against ωB97M-V": {"on_each_member's_sign": {"agree": 2, "disagree": 0}, "on_each_pair's_order": {"agree": 1, "disagree": 0}, "mean_difference": -2.3, "mean_absolute_difference_as_percent_of_the_mean_size": 8.6, "mean_absolute_difference_in_changes_between_members_as_percent_of_their_mean_size": 2.6}, "LC-ωPBE-D3(BJ) against ωB97M-V": {"on_each_member's_sign": {"agree": 2, "disagree": 0}, "on_each_pair's_order": {"agree": 1, "disagree": 0}, "mean_difference": 6.2, "mean_absolute_difference_as_percent_of_the_mean_size": 23.1, "mean_absolute_difference_in_changes_between_members_as_percent_of_their_mean_size": 4.1}, "ωB97M-V in C-PCM against ωB97M-V": {"on_each_member's_sign": {"agree": 2, "disagree": 0}, "on_each_pair's_order": {"agree": 1, "disagree": 0}, "mean_difference": -3.55, "mean_absolute_difference_as_percent_of_the_mean_size": 14.7, "mean_absolute_difference_in_changes_between_members_as_percent_of_their_mean_size": 14.7}}}]}